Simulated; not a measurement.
{"formula": "Y4Pd2Zn5", "space_group": "P2/m", "property": "Bader charges", "method": {"name": "r²SCAN, with Bader's analysis of the density", "program": "our DFT code", "known_error": "In our tests on over 100 crystals, our DFT code's and VASP's mean charges of an element differed by 0.01 e in the median, and by about 0.3 e at most, in perchlorates, where our DFT code's match a calculation with all the electrons."}, "notes": ["Sites are numbered by element in the order of the structure's list, and are given only where an element's atoms differ by 0.05 e or more.", "A Bader charge is not an oxidation state: in a salt it's usually smaller, and in an alloy it also counts how the atoms share the space.", "Our own script averages the atoms' charges, and gives any maximum of the density on a bond between two like atoms of a non-metal or metalloid to those atoms.", "Electrons between the atoms, as in an electride, count as an atom's unless the density has a maximum there."], "structure": {"cell": {"a": 7.064, "b": 3.617, "c": 9.079, "beta": 93.5}, "sites": [["Y", "2m", 0.2444, 0, 0.5577], ["Y", "2m", 0.3226, 0, 0.1274], ["Pd", "2n", 0.4335, 0.5, 0.3542], ["Zn", "1b", 0, 0.5, 0], ["Zn", "2n", 0.0537, 0.5, 0.295], ["Zn", "2n", 0.293, 0.5, 0.8418]], "relaxed_in": "r²SCAN", "starting_structure": "a guess, made by putting other elements into a known structure and scaling its cell"}, "values": {"mean_charges_e": {"Y": 1.6, "Pd": -1.39, "Zn": -0.72}, "charges_of_unlike_sites_e": {"Zn1": -0.64, "Zn2": -0.77, "Zn3": -0.71}, "mean_basin_volumes_Å3": {"Y": 16.7, "Pd": 24.0, "Zn": 23.4}}, "ground_state": {"method": "r²SCAN", "program": "our DFT code", "energy_above_hull_meV_per_atom": 128, "magnetic_order": "none"}, "run_times": {"this_property": ["Our DFT code, r²SCAN single point with Bader charges (11 atoms, 378 k-points): 35 s on 16 vCPUs (Intel Xeon)."]}}